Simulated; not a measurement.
{"property": "energy of slip along a plane", "host": "C", "host_structure": "diamond-cubic", "slip": "slip by 1/6[1 1 -2] on (1 1 1), in the glide set", "condition": "−2% of biaxial strain", "series": ["The slip by 1/6[1 1 -2] on (1 1 1), in the glide set in diamond-cubic C, by biaxial strain"], "definition": "It's the generalised stacking-fault energy: the excess over the perfect crystal, for each unit of area, as the crystal above a plane slips on that below. Its highest value is the unstable fault energy, and isn't a dislocation's Peierls barrier. On the straight path the atoms and the cell relax only along the normal. No atom relaxes along the vector, and the plane keeps its smallest cell, so a lower route may exist. The strain lies in the fault's plane, and the crystal is free along the normal.", "method": "r²SCAN, with plane waves and PAW, in a leaning periodic cell of 22 atoms with no vacuum, and one slip plane in its 23 Å. The learned potential PET-MAD mapped 77 shifts, up to 0.5 Å to either side of the straight path, in the unstrained neutral crystal. It found no route over 4% lower, and r²SCAN's top fell by under 2% when it was shaken and freed sideways. The plane waves faded out smoothly about a cutoff of 390 eV, with Gaussian smearing of 0.05 eV, and energies are taken to zero width. It was relaxed on 11×11×1 k-points, and its energy is on 19×19×1. The DFT code's search for lower electronic states ran on each final structure, and included magnetic ones. HSE06, PBEsol and LDA repeated the highest points and the end as single points on r²SCAN's structures, at 390, 390 and 390 eV. The structures were scaled by 0.998 for PBEsol and 0.992 for LDA, which brings the pure host to that functional's own volume. HSE06 took the coarser mesh, and its energies add r²SCAN's change from that to the finer one. There is no spin–orbit coupling, and no vibration or temperature. Neighbours are listed out to 1.88 Å, or to 1.22 times the nearest one's distance if that is more.", "known_errors": "The energy of slip hasn't been checked against measurements. Cells half as long again moved six curves' tops by 0.3% on average. A search on a wider grid, with about four times the points, found no lower unbroken path for any of 20 curves drawn at random. The effect of strain or of carriers hasn't been checked against measurements.", "geometry_r2SCAN": {"vector_in_the_printed_cells_ang": [1.233, 0.712, 0.0], "its_length_ang": 1.424, "gap_between_the_atomic_planes_ang": 0.517}, "straight_path": {"highest_energy_mJ_per_m2": {"r2SCAN": 6516, "HSE06": 6967, "PBEsol": 6223, "LDA": 6422}, "agreement": "The methods agree on the sign. They span 744, or 11% of their mean size.", "its_share_of_the_vector": 0.5, "steepest_slope_r2SCAN_GPa": 158.07, "curve_r2SCAN": {"share_of_the_vector": [0.1, 0.2, 0.3, 0.4, 0.5, 0.6, 0.7, 0.8, 0.9, 1.0], "energy_mJ_per_m2": [954, 3050, 4967, 6114, 6516, 6137, 5010, 3159, 1112, 177], "restoring_stress_GPa": [121.43, 157.54, 106.25, 56.74, 0.49, -55.24, -104.55, -153.12, -118.82, 0.0], "expansion_along_the_normal_ang": [0.01, 0.03, 0.05, 0.08, 0.09, 0.09, 0.08, 0.07, 0.06, 0.05], "gap_on_the_mesh_eV": [3.45, 1.02, 0.27, 0.0, 0.0, 0.0, 0.17, 0.62, 3.37, 4.53], "shortest_distance_across_the_plane_ang": ["C–C 1.46", "C–C 1.43", "C–C 1.41", "C–C 1.40", "C–C 1.40", "C–C 1.40", "C–C 1.41", "C–C 1.43", "C–C 1.46", "C–C 1.52"]}, "at_the_highest_point_r2SCAN": {"on_the_coarser_mesh_mJ_per_m2": 6464, "nearest_inequivalent_atoms": [{"element": "C", "height_ang": -4.42, "neighbours_ang": "3 C at 1.515, 1 C at 1.542", "bader_charge_e": 0.0}, {"element": "C", "height_ang": -3.9, "neighbours_ang": "3 C at 1.515, 1 C at 1.539", "bader_charge_e": 0.0}, {"element": "C", "height_ang": -2.36, "neighbours_ang": "3 C at 1.517, 1 C at 1.539", "bader_charge_e": 0.01}, {"element": "C", "height_ang": -1.84, "neighbours_ang": "1 C at 1.509, 3 C at 1.517", "bader_charge_e": 0.02}, {"element": "C", "height_ang": -0.33, "neighbours_ang": "2 C at 1.401, 1 C at 1.509", "bader_charge_e": -0.02}], "cell_ang": [[2.467, 0.0, 0.0], [1.233, 2.136, 0.0], [-0.617, -0.356, 22.742]], "atoms_ang": ["C 1.233 0.712 0.282", "C 1.233 0.712 1.825", "C 2.467 1.424 2.342", "C 2.467 1.424 3.884", "C 0.000 0.000 4.401", "C 0.000 0.000 5.943", "C 1.233 0.712 6.461", "C 1.233 0.712 8.001", "C 2.467 1.424 8.524", "C 2.467 1.424 10.033", "C 0.617 0.356 10.697", "C 0.617 0.356 12.206", "C 1.850 1.068 12.730", "C 1.850 1.068 14.269", "C 3.084 1.780 14.787", "C 3.084 1.780 16.329", "C 0.617 0.356 16.846", "C 0.617 0.356 18.388", "C 1.850 1.068 18.905", "C 1.850 1.068 20.448", "C 3.084 1.780 20.965", "C 3.084 1.780 22.507"]}}, "energy_at_the_straight_path's_end_mJ_per_m2": {"r2SCAN": 177, "HSE06": 198, "PBEsol": 133, "LDA": 149}, "perfect_crystal_r2SCAN": {"space_group": "Fd-3m (227)", "unstrained_cell_to_which_the_indices_refer": {"a_ang": 3.56, "b_ang": 3.56, "c_ang": 3.56, "alpha": 90.0, "beta": 90.0, "gamma": 90.0}, "bulk_modulus_at_fixed_shape_and_sites_GPa": 452, "unstrained_gap_eV": 4.36, "stress_xx_yy_zz_GPa_tension_positive": [-28.3, -28.3, 0.0], "atoms": [{"element": "C", "neighbours_ang": "3 C at 1.515, 1 C at 1.542", "bader_charge_e": 0.0}]}, "run_times": ["r²SCAN relaxation of the perfect crystal, in the DFT code (2 atoms): 6 s on 8 vCPUs (AMD EPYC).", "a search of paths of slip on the learned potential PET-MAD (12 atoms): 22 s on 16 vCPUs (AMD EPYC).", "r²SCAN single points of the perfect crystal, in the DFT code (22 atoms): 24 s on 8 vCPUs (AMD EPYC).", "r²SCAN relaxations and single points along a slip, in the DFT code, 2 runs (22 atoms): 126 to 142 s each on 16 vCPUs (AMD EPYC, Intel Xeon).", "HSE06 single points on r²SCAN's structures, in the DFT code (22 atoms): 167 s on 16 vCPUs (Intel Xeon 6975P-C).", "PBEsol search for the perfect crystal's volume, in the DFT code (2 atoms): 3 s on 8 vCPUs (AMD EPYC).", "PBEsol single points on r²SCAN's structures, in the DFT code (22 atoms): 57 s on 16 vCPUs (Intel Xeon).", "LDA search for the perfect crystal's volume, in the DFT code (2 atoms): 3 s on 8 vCPUs (AMD EPYC).", "LDA single points on r²SCAN's structures, in the DFT code (22 atoms): 58 s on 16 vCPUs (Intel Xeon)."]}